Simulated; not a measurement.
{"reaction": "Ga(OH)2F + H2O → Ga(OH)3 + HF", "what": "Protolysis in the gas: the OH of H2O takes the place of F on Ga, and that leaves with its H.", "about": "One reaction of two uncharged molecules in the gas. The first is a precursor for atomic layer or chemical vapour deposition, a fragment of one or the product of its earlier exchanges, and the other a co-reactant, etchant, by-product or radical that it may meet. Such reactions run where doses overlap, and are only analogues of those on a surface. The reaction was listed by rule, so the same pair may react faster in another way, and its molecules may never have been made. Each is taken as a monomer, though some, such as BH3 and many of Al's, dimerise. Formulas show which atoms are joined, and no multiple bonds.", "method": {"program": "PySCF 2.15.1, in Gaussian basis sets with density fitting. Elements beyond Kr have scalar-relativistic core potentials, and lighter ones no relativity.", "search": "The learned potential OrbMol-v2 searched each molecule's shapes, conformers and spins. It sought the path from random guesses with the bonds half made, and by drawing the free molecules together, and followed each saddle down on both sides. Isomers of one complex are taken to interconvert freely.", "structures": "The lowest few forms of each molecule and the lowest path's saddles were relaxed in ωB97X-D3(BJ), in def2-TZVP with def2-SVP on C and H. So were that path's intermediates, and the reactants' complex and the deepest one where the potential binds them by over 34 kJ/mol, in one whole spin. That functional also gave the harmonic vibrations (by finite differences), the dipoles, the Mayer bond orders and the Hirshfeld charges, whose free atoms are spherical, spin-restricted Hartree–Fock ones.", "energies": "Single points on those structures in def2-TZVPD, with no counterpoise correction. ωB97M-V is the main method, and each molecule has the spin that is lowest in it. Open shells are unrestricted, and so is a singlet saddle, pair's complex or molecule with a partly filled d shell, where ωB97X-D3(BJ) finds that lower. Those states were tested for stability only in that functional, from which the others start. The d⁰ molecules of Cr, Ru and Os were tested too, unless a doubt says otherwise, but are taken as open shells only where all four functionals prefer that by 8 kJ/mol or more, since exact exchange favours it. Other singlet molecules are restricted and untested. r²SCAN has no exact exchange, and usually puts barriers too low. Spin–orbit coupling is left out, but for the levels of free O, OH and halogen atoms, which are from separate first-order PBE0 runs in our DFT code.", "CCSD(T)": "On restricted Hartree–Fock orbitals with a frozen core, in def2-TZVPP, plus MP2's change on going to def2-QZVPP. It isn't extrapolated to a complete basis. Transition metals' outer s and p shells, and the d shells of Ga to Br and In to I, are correlated in these valence bases with no counterpoise correction, which overbinds their saddles and complexes (by up to 26 kJ/mol, or 39%, in a few tests in MP2).", "thermal_terms": "Ideal gases at 1 bar, of rigid rotors with unscaled harmonic vibrations, each in one conformer. The entropy of modes under about 100 cm⁻¹ is damped by Grimme's formula. All the methods share these terms.", "rates": "Transition-state theory from the free reactants over each saddle, with Eckart's tunnelling. That is in series with their meeting, as hard spheres 5 Å across, and with the products' parting, by detailed balance with such a meeting (or for a single product, with its falling apart at kT/h). They're forward rates, in the limit of high pressure, with any complex in a steady state. An error of 10 kJ/mol changes one eightfold at 300 °C. The shared entropies' error can be tenfold too, and isn't in the spread."}, "known_errors": ["Against measurements on small molecules, ωB97M-V missed three of our five marks. Its reaction enthalpies are off by 7 kJ/mol on average (8%) in 27 cases with no transition metal, which passed, and by 20 (24%) in 14 with one, which missed. Its 16 rates of abstraction are off threefold on average, which passed. Its 12 other rates are off twentyfold, and their changes between like cases by 106%, which missed. The worst are its only two of transition metals: Ti(NMe2)4 with NH3 is ten million times too slow, for no known reason, and Fe(CO)4 with H2, which changes spin, 20,000 times too fast. Its 20 activation energies are off by 7 kJ/mol (42%), which missed. In that order CCSD(T), which lacks that Ti case, is off by 6%, 16%, elevenfold, eightfold and 21%. Four more cases have no calculated rate. Nearly all the rates are of silanes and germanes, and none is of Mo, W, Ru, Rh or Ir, nor of an exchange between centres, a silylation, an addition to an oxo or a transfer of O.", "In 47 random cases with a rate, most of them small, a separate search from other random starts gave one over ten times higher in 1 (2%), by 300,000 times, and over ten times lower in 2.", "DFT refines only the potential's lowest saddle for a stage, unless that fails. "], "molecules": {"Ga(OH)2F": {"spin": "singlet", "reacting_bonds": ["Ga–F 1.76 Å, order 0.98"], "charges_e": ["Ga +0.73"], "dipole_D": 0.75, "symmetry_number": 2}, "H2O": {"spin": "singlet", "reacting_bonds": ["H–O 0.96 Å, order 1.00"], "dipole_D": 2.05, "symmetry_number": 2}, "Ga(OH)3": {"spin": "singlet", "reacting_bonds": ["Ga–O 1.78 Å, order 1.16"], "charges_e": ["Ga +0.69"], "dipole_D": 0.01, "symmetry_number": 3}, "HF": {"spin": "singlet", "reacting_bonds": ["H–F 0.93 Å, order 0.97"], "dipole_D": 1.9, "symmetry_number": 1}}, "reaction_enthalpy_at_298_K_kJ_mol": {"ωB97M-V": 26.2, "PW6B95-D3(BJ)": 27.3, "PBE0-D3(BJ)": 25.6, "r²SCAN-D4": 28.2, "CCSD(T)": 21.1, "range": "7.1 kJ/mol, 28% of their mean size", "signs": "agree"}, "of_which_zero_point_kJ_mol": -1.1, "reaction_entropy_at_298_K_J_mol_K": -12.4, "ωB97M-V_reaction_free_energy_at_1_bar_kJ_mol": {"100 °C": 30.8, "200 °C": 31.8, "300 °C": 32.7, "400 °C": 33.5}, "paths": [{"whole_spin": "singlet", "tries": 76, "path": "The lowest found. A lower one may exist.", "stages": [{"no_barrier": "On the potential the free products can fall together into the reactants' complex with no barrier. ωB97X-D3(BJ) single points at 20 places on that approach, from +0 to -120 kJ/mol over those molecules in their lowest spins, show none over 4 kJ/mol, though one between two of them wouldn't show, and that functional and basis tend to bind more than ωB97M-V does."}], "lowest_complexes_found": [{"what": "the reactants' complex", "enthalpy_over_the_free_reactants_at_298_K_kJ_mol": {"ωB97M-V": -78.6, "PW6B95-D3(BJ)": -73.2, "PBE0-D3(BJ)": -75.2, "r²SCAN-D4": -81.3, "range": "8.1 kJ/mol, 11% of their mean size", "signs": "agree"}, "entropy_at_298_K_J_mol_K": -125.5, "parting": ["Ga–F 1.78 Å, order 0.92", "H–O 0.97 Å, order 0.95"], "forming": ["Ga–O 2.09 Å, order 0.42", "H–F 2.47 Å, order 0.00"], "charge_on_the_first_reactants_atoms_e": -0.25}]}], "rates": {"no_saddle": "The methods enter only by the reaction's free energy, so their agreement says nothing of the rate's error.", "°C": [100, 200, 300, 400], "log10_rate_constant_cm3_per_molecule_and_s": {"ωB97M-V": [-13.6, -12.7, -12.2, -11.7], "PW6B95-D3(BJ)": [-13.7, -12.9, -12.3, -11.8], "PBE0-D3(BJ)": [-13.5, -12.7, -12.1, -11.7], "r²SCAN-D4": [-13.9, -13.0, -12.3, -11.9], "CCSD(T)": [-12.9, -12.2, -11.7, -11.4], "range": [1.0, 0.8, 0.6, 0.5]}, "ωB97M-V_log10_chance_per_collision": [-4.3, -3.5, -3.0, -2.6], "ωB97M-V_limited_at_300_°C_by": "the products' parting, so this is only a ceiling, and the need to line up can make the real rate far lower"}, "run_times": ["search over shapes, conformers and spins, with the learned potential OrbMol-v2, 4 runs (2 to 7 atoms): 12 to 25 s each on 4 vCPUs (AMD EPYC, Intel Xeon).", "ωB97X-D3(BJ) relaxations and vibrations, and single points in four functionals, in PySCF, 2 runs (6 to 7 atoms): 96 to 130 s each on 8 vCPUs (AMD EPYC, Intel Xeon).", "ωB97X-D3(BJ) relaxations and vibrations, and single points in four functionals, in PySCF, 2 runs (2 to 3 atoms): 10 to 18 s each on 4 vCPUs (AMD EPYC).", "search for a reaction's path, with the learned potential OrbMol-v2 (9 atoms): 156 s on 16 vCPUs (AMD EPYC).", "ωB97X-D3(BJ) single points along a path, in PySCF (9 atoms): 101 s on 8 vCPUs (Intel Xeon).", "ωB97X-D3(BJ) relaxation of a complex, its vibrations, and single points in four functionals, in PySCF (9 atoms): 279 s on 8 vCPUs (AMD EPYC).", "CCSD(T) in a triple-zeta basis, and MP2 in that and a quadruple-zeta one, in PySCF, 2 runs (6 to 7 atoms): 110 to 174 s each on 8 vCPUs (AMD EPYC, Intel Xeon).", "CCSD(T) in a triple-zeta basis, and MP2 in that and a quadruple-zeta one, in PySCF, 2 runs (2 to 3 atoms): 4 to 5 s each on 4 vCPUs (AMD EPYC)."]}